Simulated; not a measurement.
{"formula": "Cs2AsH", "space_group": "Cmcm", "property": "Bader charges", "method": {"name": "r²SCAN+rVV10, with Bader's analysis of the density", "program": "our DFT code", "known_error": "In our tests on over 100 crystals, our DFT code's and VASP's mean charges of an element differed by 0.01 e in the median, and by about 0.3 e at most, in perchlorates, where our DFT code's match a calculation with all the electrons."}, "notes": ["A Bader charge is not an oxidation state: in a salt it's usually smaller, and in an alloy it also counts how the atoms share the space.", "Our own script averages the atoms' charges, and gives any maximum of the density on a bond between two like atoms of a non-metal or metalloid to those atoms."], "caution": "The crystal's structure or ground state is in some doubt; see the notes after the results.", "structure": {"cell": {"a": 8.806, "b": 8.258, "c": 8.81}, "sites": [["Cs", "8e", 0.2476, 0, 0], ["As", "4c", 0, 0.2525, 0.25], ["H", "4c", 0, 0.4393, 0.25]], "relaxed_in": "r²SCAN+rVV10", "starting_structure": "a guess, made by putting other elements into another crystal's structure, and relaxing or resizing it with learned potentials"}, "values": {"mean_charges_e": {"Cs": 0.72, "As": -1.04, "H": -0.39}, "mean_basin_volumes_Å3": {"Cs": 42.9, "As": 49.4, "H": 11.1}}, "ground_state": {"method": "r²SCAN+rVV10", "program": "our DFT code", "energy_above_hull_meV_per_atom": 0, "magnetic_order": "none"}, "notes_on_the_results": {"notes": ["The basins leave out 9% of the cell, where the density is under 0.001 electrons per bohr³.", "The remaining notes are on the crystal's structure and ground state.", "At its size, the gap in r²SCAN+rVV10 is typically 20 to 40% too narrow, by our tests, and can be under half the real one."]}, "run_times": {"this_property": ["Our DFT code, r²SCAN+rVV10 single point with Bader charges (8 atoms, 108 k-points): 30 s on 4 vCPUs (Intel Xeon)."]}}